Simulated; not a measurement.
{"formula": "K2Na3At5", "space_group": "C2/m", "property": "orbital make-up of the electronic states", "method": {"name": "r²SCAN+rVV10, with Löwdin's projections of the states", "program": "our DFT code", "known_error": "In our tests on 61 crystals, our DFT code and VASP agreed within 0.05 eV on a centre and 1 point on a share nine times in ten, but another choice of orbitals often changes a share by 10 to 60% of itself, and typically moves a centre by 0.1 eV, or by 0.3 for an early metal's d and 0.7 for a metal's p."}, "notes": ["Our DFT code projects the states on free atoms' orbitals, made orthogonal by Löwdin's method, and our own script averages over energy, so counts and shares are approximate.", "A shell's centre is the mean energy of the middle 80% of its filled states, over all its element's atoms, and its marks are the means around their 10% and 90% points. Its count includes its share of the bonds, so a formally empty shell has one too.", "Energies are from the valence-band top, and states are counted down to −17 eV. A shell may have gaps between its marks, so its centre is a mean and needn't be a level. Weight in a distant band can pull a mark far out, and the centre too.", "The shares of the highest filled and the lowest empty state are means over any states that are degenerate with them. Those within 0.3 eV can differ, since a flatter band nearby can outweigh that state.", "These states are calculated without spin–orbit coupling, which would split At 6p.", "The remaining notes are on the crystal's structure and ground state.", "Nearly all the compounds of At from which the hull is built are copies of like elements' compounds, so a missing competing phase is likelier than usual.", "Spin–orbit coupling, left out unless a result names it, is strong in At. In our r²SCAN tests it raised four astatides' formation energies by 0.2 eV per At atom, lowered KAtF₄'s by as much, and narrowed the astatides' gaps by up to 0.9 eV.", "The gap in r²SCAN+rVV10 is typically 20 to 30% too narrow, by our tests.", "With spin–orbit coupling a gap in r²SCAN+rVV10 is usually too narrow, so it needn't be nearer the real one than the gap without."], "caution": "Some of these results are doubtful; see the notes after them.", "structure": {"cell": {"a": 17.189, "b": 4.74, "c": 12.31, "beta": 125.4}, "sites": [["K", "4i", 0.1693, 0, 0.7663], ["Na", "2a", 0, 0, 0], ["Na", "4i", 0.387, 0, 0.6282], ["At", "2d", 0, 0.5, 0.5], ["At", "4i", 0.198, 0, 0.3039], ["At", "4i", 0.4046, 0, 0.0806]], "relaxed_in": "r²SCAN+rVV10", "starting_structure": "a guess, made by putting other elements into another crystal's structure, with its cell estimated from like compounds, by learned potentials and a fit to DFT's volumes"}, "values": {"filled_shells": {"K 3p": {"electrons_per_atom": 6.0, "centre_eV": -13.06, "lower_mark_eV": -13.3, "upper_mark_eV": -13.0}, "At 6p": {"electrons_per_atom": 5.7, "centre_eV": -1.0, "lower_mark_eV": -1.9, "upper_mark_eV": -0.3}}, "shares_within_0.3_eV_of_the_valence_band_top_percent": {"At 6p": 99, "the rest": 1}, "shares_within_0.3_eV_of_the_conduction_band_bottom_percent": {"At 6p": 4, "the rest": 96}, "shares_of_the_highest_filled_state_percent": {"At 6p": 99, "the rest": 1}, "shares_of_the_lowest_empty_state_percent": {"At 6p": 1, "the rest": 99}}, "ground_state": {"method": "r²SCAN+rVV10", "program": "our DFT code", "energy_above_hull_meV_per_atom": 32, "magnetic_order": "none"}, "notes_on_the_results": {"notes": ["The highest energy at which K 3p holds most of the states is −12.89 eV, and the next band begins 10.60 eV above that.", "The rest of the states lies in shells that aren't named, such as most elements' outer s, or in no orbital, as between the atoms. At the conduction-band bottom it is so large that the named shells are a poor description. Most metals' empty p shells aren't projected on, so their neighbours' counts and shares take in part of that weight."]}, "run_times": {"this_property": ["Our DFT code, r²SCAN+rVV10 single point with density of states (10 atoms, 6×6×6 k-mesh, 13×13×13 k-mesh for the density of states): 2.4 min on 16 vCPUs (Intel Xeon)."]}}